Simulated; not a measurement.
{"material": "F-43m AlAs(110) on P-3m1 SrMg₂As₂(0001)", "family": "junctions of semiconductors and insulators", "design": {"substrate": "SrMg2As2", "film": "AlAs", "fit": 1}, "method": "One abrupt interface between two stoichiometric slabs in vacuum, at 0 K, with the film strained to the substrate. Indices are on the axes of each space group's standard setting. Each crystal was relaxed beforehand in r²SCAN+rVV10 in VASP. The learned potential PET-MAD ranked its faces and endings, and with D3 chose the arrangement, and but for magnetic metals and some other magnets set the film's thinning and inner displacements and each slab's far face, which DFT holds as they are. r²SCAN+rVV10 in our DFT code (PAW, 480 eV, dipole correction) relaxed up to 6 Å on each side of the interface, and the same atoms of each slab alone, for up to three pairs of endings. The values are those of the pair with the highest work of separation less the cost of its two cuts, which is the potential's less what the bare slabs gain in DFT. Band edges are those of the unstrained bulk crystals in HSE06, plus any spin–orbit shift from r²SCAN in VASP, lined up by the atoms' potentials in each slab's middle, and followed to the interface along any field there.", "check_against_measurements": {"summary": "The valence offsets were compared with published measurements on 103 pairs, whatever face was measured, and the conduction offsets on 40, many of them derived from measured gaps. They were 0.91 and 0.93 eV off (root mean square). Half of the valence offsets were within 0.38 eV, but 19 missed by over 1 eV, and the worst by 3.9 eV. Sorted afterwards, those with a face that is said to be made neutral by a partly filled plane, or with a warning of a field, did no better than predicting no change, and those with a gap of over 6 eV were about 1.2 eV off. The work and the dipole are unchecked. About a fifth of the library was added after this comparison: most of its magnets, ordered alloys and semimetals, every crystal of over 24 atoms, and those with Pr, Nd or a noble gas.", "properties": {"valence offset": {"bar": "missed, with a mean error in a change of 0.92 eV, against a bar of 0.35 and 1.76 for predicting no change", "least_change_taken_as_resolved": "0.95 eV"}, "conduction offset": {"bar": "missed, with a mean error in a change of 0.70 eV, against a bar of 0.35 and 1.42 for predicting no change", "least_change_taken_as_resolved": "0.95 eV"}}}, "known_limit": "Our DFT code often warns that a k-mesh, which is shifted off Γ, lacks the crystal's symmetry. For 107 bulk crystals with that warning, the HSE06 gaps were within 0.1 eV of VASP's. Its effect on the slabs is untested.", "warnings": ["Nothing tests how far the two crystals would react in time, or whether this interface could be grown. Other faces, endings or oxygen contents can give very different values."], "substrate": {"formula": "SrMg2As2", "space_group": "P-3m1", "lattice_lengths_A": [4.402, 4.402, 7.389], "face": "(0001)", "cells_in_the_ending": 1, "outer_planes_before_relaxing": "Mg, As at 0.8 Å, Sr at 2.7 Å", "on_the_relaxed_bare_face": "each element's outermost atom lies at a depth of 0.0 Å for Mg, 0.6 Å for As and 2.6 Å for Sr", "hse06_gap_eV": 1.86, "r2scan_rvv10_gap_without_spin_orbit_coupling_eV": 1.7, "spin_orbit_coupling_included": true, "bare_ionisation_energy_eV": 4.18, "bare_electron_affinity_eV": 2.32}, "film": {"formula": "AlAs", "space_group": "F-43m", "lattice_lengths_A": [5.667, 5.667, 5.667], "face": "(110)", "cells_in_the_ending": 1, "outer_planes_before_relaxing": "AlAs, AlAs at 2.0 Å", "on_the_relaxed_bare_face": "each element's outermost atom lies at a depth of 0.0 Å for As and 0.7 Å for Al", "note": "The lattice lengths are the unstrained crystal's, and the bare levels the strained film's.", "hse06_gap_eV": 1.98, "r2scan_rvv10_gap_without_spin_orbit_coupling_eV": 1.76, "spin_orbit_coupling_included": true, "bare_ionisation_energy_eV": 5.57, "bare_electron_affinity_eV": 3.59}, "fit": "4 cells of AlAs(110) on 5 of SrMg₂As₂(0001), with [1-10] along [1-100], in 83.9 Å² and 147 atoms; the film is strained by −2.9% and −4.9% in the plane and +2.3% along its normal", "values": {"valence_offset_eV": 0.08, "conduction_offset_eV": 0.2, "work_of_separation_J_per_m2": 0.77, "shortest_distance_across_A": 2.5, "interface_dipole_eV": 1.46, "alignment": "between types I and II, as the two valence edges are nearly level"}, "standard_errors": {}, "definitions": {"valence_offset_eV": "The film's valence edge less the substrate's.", "conduction_offset_eV": "The film's conduction edge less the substrate's.", "work_of_separation_J_per_m2": "The energy to part the interface into two relaxed slabs, with the film still strained.", "shortest_distance_across_A": "The shortest distance between an atom of the substrate and one of the film.", "interface_dipole_eV": "How far joining raises the film's levels against the substrate's, from where a common vacuum level puts them."}, "search": ["the learned potential PET-MAD, with D3's dispersion, relaxed 32 placings, and has a work of separation of 0.79 J/m² for this one", "SrMg₂As₂ ends, before relaxing and in one cell of its face, in Mg, As at 0.8 Å, Sr at 2.7 Å", "AlAs ends, before relaxing and in one cell of its face, in AlAs, AlAs at 2.0 Å"], "other_endings": [], "bonding": "shortest distance across 2.50 Å (As–Mg, the film's atom first); contacts within 1.17 times their covalent radii and 0.7 Å of both atoms' shortest: As–Mg 6.0 per nm² at 2.50–2.94 Å, Al–As 3.6 per nm² at 2.58–2.71 Å, Al–Mg 1.2 per nm² at 2.97 Å", "structure": {"cell_A": [[0.0, 7.624, 0.0], [-11.005, -3.812, 0.0], [0.0, 0.0, 53.76]], "symbols": "Mg As Sr As Mg Mg As Sr As Mg Mg As Sr As Mg Mg As Sr As Mg Mg As Sr As Mg Mg As Sr As Mg Mg As Sr As Mg Mg As Sr As Mg Mg As Sr As Mg Mg As Sr As Mg Mg As Sr As Mg Mg As Sr As Mg Mg As Sr As Mg Mg As Sr As Mg Mg As Sr As Mg Al As Al As Al As Al As Al As Al As Al As Al As Al As Al As Al As Al As Al As Al As Al As Al As Al As Al As Al As Al As Al As Al As Al As Al As Al As Al As Al As Al As Al As Al As Al As Al As Al As Al As Al As Al As", "substrate_atoms": 75, "positions_from_the_learned_potential_A": [[-6.61, 1.27, 7.39], [-8.81, 2.54, 7.97], [-8.8, 0.0, 9.98], [-6.6, 1.27, 11.9], [-8.8, 2.54, 12.71], [-6.6, 1.27, 14.61], [-8.8, 2.54, 15.41], [-8.8, -0.0, 17.35], [-6.6, 1.27, 19.29], [-8.8, 2.54, 20.1], [-6.6, 1.27, 21.99], [-8.8, 2.54, 22.82], [-8.78, 0.0, 24.8], [-6.78, 1.25, 27.22], [-9.13, 2.61, 27.31], [-2.21, 1.27, 7.39], [-4.4, 2.54, 7.97], [-4.4, 0.0, 9.98], [-2.2, 1.27, 11.9], [-4.4, 2.54, 12.71], [-2.2, 1.27, 14.61], [-4.4, 2.54, 15.41], [-4.4, -0.0, 17.35], [-2.2, 1.27, 19.29], [-4.4, 2.54, 20.1], [-2.2, 1.27, 21.99], [-4.41, 2.52, 22.8], [-4.4, 0.0, 24.69], [-2.11, 1.29, 27.03], [-4.54, 2.73, 27.43], [-4.41, 5.09, 7.39], [-6.61, -1.27, 7.97], [-6.6, 3.82, 9.98], [-4.4, 5.08, 11.9], [-6.6, -1.27, 12.71], [-4.4, 5.08, 14.61], [-6.6, -1.27, 15.41], [-6.6, 3.81, 17.35], [-4.4, 5.08, 19.29], [-6.6, -1.27, 20.1], [-4.4, 5.08, 21.99], [-6.61, -1.26, 22.81], [-6.63, 3.84, 24.71], [-4.36, 5.06, 26.24], [-6.13, -1.28, 27.6], [-8.81, -2.54, 7.39], [-0.0, 2.54, 7.97], [-11.0, -3.81, 9.98], [-8.8, -2.54, 11.9], [-0.0, 2.54, 12.71], [-8.8, -2.54, 14.61], [-0.0, 2.54, 15.41], [0.0, 0.0, 17.35], [-8.8, -2.54, 19.29], [-0.0, 2.54, 20.1], [-8.8, -2.54, 21.99], [-10.99, -1.28, 22.8], [-0.03, 0.02, 24.72], [-8.51, -2.5, 26.87], [-10.83, -1.1, 27.54], [-0.0, 5.09, 7.39], [-2.2, 6.36, 7.97], [-2.2, 3.82, 9.98], [-0.0, 5.08, 11.9], [-2.2, 6.35, 12.71], [-0.0, 5.08, 14.61], [-2.2, 6.35, 15.41], [-2.2, 3.81, 17.35], [-0.0, 5.08, 19.29], [-2.2, 6.35, 20.1], [-0.0, 5.08, 21.99], [-2.2, 6.37, 22.79], [-2.18, 3.76, 24.66], [-0.11, 5.07, 26.39], [-2.26, 6.25, 27.32], [-2.99, 4.92, 45.64], [-9.69, -0.8, 46.37], [-10.77, -0.8, 44.17], [-1.22, 4.92, 44.02], [-2.56, 4.92, 41.98], [-9.51, -0.8, 42.04], [-10.79, -0.8, 39.97], [-1.22, 4.92, 39.97], [-2.53, 4.92, 37.92], [-9.48, -0.8, 37.92], [-10.79, -0.8, 35.87], [-1.22, 4.92, 35.87], [-2.59, 4.92, 33.91], [-9.46, -0.82, 33.85], [-10.76, -0.81, 31.82], [-1.17, 4.94, 31.97], [-2.85, 4.95, 30.32], [-9.6, -0.64, 29.76], [-8.49, 1.11, 45.64], [-4.19, -0.8, 46.37], [-5.27, -0.8, 44.17], [-6.72, 1.1, 44.02], [-8.06, 1.11, 41.98], [-4.01, -0.8, 42.04], [-5.28, -0.8, 39.97], [-6.72, 1.11, 39.97], [-8.03, 1.11, 37.92], [-3.97, -0.8, 37.92], [-5.28, -0.8, 35.87], [-6.72, 1.11, 35.87], [-8.02, 1.09, 33.8], [-3.99, -0.78, 33.82], [-5.26, -0.84, 31.75], [-6.71, 1.07, 31.73], [-7.94, 1.14, 29.61], [-4.07, -0.79, 29.57], [-2.99, 1.11, 45.64], [-9.69, 3.01, 46.37], [-10.77, 3.01, 44.17], [-1.22, 1.1, 44.02], [-2.56, 1.11, 41.98], [-9.51, 3.01, 42.04], [-10.79, 3.01, 39.97], [-1.22, 1.11, 39.97], [-2.53, 1.11, 37.92], [-9.48, 3.01, 37.92], [-10.79, 3.01, 35.87], [-1.22, 1.11, 35.87], [-2.51, 1.11, 33.76], [-9.41, 3.03, 33.86], [-10.74, 3.03, 31.85], [-1.21, 1.09, 31.67], [-2.55, 1.12, 29.56], [-9.6, 2.92, 29.77], [-8.49, -2.71, 45.64], [-4.19, 3.01, 46.37], [-5.27, 3.01, 44.17], [-6.72, 4.92, 44.02], [-8.06, -2.7, 41.98], [-4.01, 3.01, 42.04], [-5.28, 3.01, 39.97], [-6.72, 4.92, 39.97], [-8.03, -2.71, 37.92], [-3.97, 3.01, 37.92], [-5.28, 3.01, 35.87], [-6.72, 4.92, 35.87], [-7.97, -2.69, 33.75], [-3.99, 3.0, 33.83], [-5.37, 3.03, 31.83], [-6.79, 4.94, 31.57], [-8.42, -2.67, 29.54], [-4.0, 2.99, 29.87]], "relaxed_positions_A": [[-6.61, 1.27, 7.39], [-8.81, 2.54, 7.97], [-8.8, 0.0, 9.98], [-6.6, 1.27, 11.9], [-8.8, 2.54, 12.71], [-6.6, 1.27, 14.61], [-8.8, 2.54, 15.41], [-8.8, 0.0, 17.35], [-6.6, 1.27, 19.29], [-8.8, 2.54, 20.1], [-6.6, 1.27, 21.99], [-8.8, 2.54, 22.82], [-8.77, -0.0, 24.81], [-6.78, 1.25, 27.2], [-9.11, 2.62, 27.31], [-2.21, 1.27, 7.39], [-4.4, 2.54, 7.97], [-4.4, 0.0, 9.98], [-2.2, 1.27, 11.9], [-4.4, 2.54, 12.71], [-2.2, 1.27, 14.61], [-4.4, 2.54, 15.41], [-4.4, 0.0, 17.35], [-2.2, 1.27, 19.29], [-4.4, 2.54, 20.1], [-2.2, 1.27, 21.99], [-4.41, 2.52, 22.8], [-4.39, 0.0, 24.7], [-2.11, 1.28, 27.03], [-4.55, 2.73, 27.44], [-4.41, 5.09, 7.39], [-6.61, -1.27, 7.97], [-6.6, 3.82, 9.98], [-4.4, 5.08, 11.9], [-6.6, -1.27, 12.71], [-4.4, 5.08, 14.61], [-6.6, -1.27, 15.41], [-6.6, 3.81, 17.35], [-4.4, 5.08, 19.29], [-6.6, -1.27, 20.1], [-4.4, 5.08, 21.99], [-6.61, -1.26, 22.8], [-6.63, 3.84, 24.72], [-4.36, 5.06, 26.26], [-6.13, -1.29, 27.63], [-8.81, -2.54, 7.39], [-0.0, 2.54, 7.97], [-11.0, -3.81, 9.98], [-8.8, -2.54, 11.9], [0.0, 2.54, 12.71], [-8.8, -2.54, 14.61], [0.0, 2.54, 15.41], [0.0, 0.0, 17.35], [-8.8, -2.54, 19.29], [0.0, 2.54, 20.1], [-8.8, -2.54, 21.99], [-10.99, -1.28, 22.8], [-0.03, 0.02, 24.73], [-8.53, -2.48, 26.86], [-10.85, -1.1, 27.56], [-0.0, 5.09, 7.39], [-2.2, 6.36, 7.97], [-2.2, 3.82, 9.98], [0.0, 5.08, 11.9], [-2.2, 6.35, 12.71], [0.0, 5.08, 14.61], [-2.2, 6.35, 15.41], [-2.2, 3.81, 17.35], [0.0, 5.08, 19.29], [-2.2, 6.35, 20.1], [0.0, 5.08, 21.99], [-2.2, 6.37, 22.78], [-2.18, 3.76, 24.67], [-0.1, 5.08, 26.39], [-2.26, 6.23, 27.34], [-2.99, 4.92, 45.68], [-9.69, -0.8, 46.41], [-10.77, -0.8, 44.21], [-1.22, 4.92, 44.05], [-2.56, 4.92, 42.02], [-9.51, -0.8, 42.08], [-10.79, -0.8, 40.0], [-1.22, 4.92, 40.0], [-2.53, 4.92, 37.95], [-9.48, -0.8, 37.95], [-10.79, -0.8, 35.9], [-1.22, 4.92, 35.9], [-2.58, 4.92, 33.93], [-9.46, -0.82, 33.88], [-10.76, -0.81, 31.84], [-1.17, 4.94, 31.98], [-2.85, 4.96, 30.33], [-9.6, -0.62, 29.77], [-8.49, 1.11, 45.68], [-4.19, -0.8, 46.41], [-5.27, -0.8, 44.21], [-6.72, 1.1, 44.05], [-8.06, 1.11, 42.02], [-4.01, -0.8, 42.08], [-5.28, -0.8, 40.0], [-6.72, 1.11, 40.0], [-8.03, 1.11, 37.95], [-3.97, -0.8, 37.95], [-5.28, -0.8, 35.9], [-6.72, 1.11, 35.9], [-8.01, 1.08, 33.82], [-3.99, -0.78, 33.84], [-5.26, -0.84, 31.77], [-6.71, 1.06, 31.73], [-7.94, 1.15, 29.61], [-4.08, -0.79, 29.57], [-2.99, 1.11, 45.68], [-9.69, 3.01, 46.41], [-10.77, 3.01, 44.21], [-1.22, 1.1, 44.05], [-2.56, 1.11, 42.02], [-9.51, 3.01, 42.08], [-10.79, 3.01, 40.0], [-1.22, 1.11, 40.0], [-2.53, 1.11, 37.95], [-9.48, 3.01, 37.95], [-10.79, 3.01, 35.9], [-1.22, 1.11, 35.9], [-2.51, 1.11, 33.79], [-9.42, 3.03, 33.89], [-10.73, 3.03, 31.87], [-1.22, 1.09, 31.68], [-2.55, 1.13, 29.58], [-9.62, 2.92, 29.77], [-8.49, -2.71, 45.68], [-4.19, 3.01, 46.41], [-5.27, 3.01, 44.21], [-6.72, 4.92, 44.05], [-8.06, -2.7, 42.02], [-4.01, 3.01, 42.08], [-5.28, 3.01, 40.0], [-6.72, 4.92, 40.0], [-8.03, -2.71, 37.95], [-3.97, 3.01, 37.95], [-5.28, 3.01, 35.9], [-6.72, 4.92, 35.9], [-7.97, -2.69, 33.77], [-4.0, 3.0, 33.86], [-5.36, 3.03, 31.85], [-6.8, 4.94, 31.58], [-8.44, -2.67, 29.56], [-4.01, 3.0, 29.87]], "largest_force_eV_per_A": 0.029}, "run_times": ["structure search with the learned potential PET-MAD and D3 (147 atoms): 243 s on 16 vCPUs (AMD EPYC).", "r²SCAN+rVV10 potentials and edges of a bulk crystal in our DFT code, 2 runs (2 to 5 atoms): 4 to 5 s each on 16 vCPUs (AMD EPYC).", "HSE06 band edges of a bulk crystal in our DFT code, 2 runs (2 to 5 atoms): 6 to 12 s each on 16 vCPUs (AMD EPYC).", "r²SCAN+rVV10 relaxation of a slab in our DFT code, 3 runs (72 to 147 atoms): 34 to 240 s each on 16 vCPUs (AMD EPYC, Intel Xeon).", "r²SCAN+rVV10 single point of a slab in our DFT code, 3 runs (72 to 147 atoms): 69 to 647 s each on 16 vCPUs (Intel Xeon)."]}